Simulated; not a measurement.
{"subject": "Diffusion of the Si interstitial along the coincidence interface of tetragonal MoSi2(110) with Ti-terminated TiN(111)", "series": ["Interstitials diffusing along the coincidence interface of tetragonal MoSi2(110) with Ti-terminated TiN(111), in which the moving element changes", "Diffusion of the Si interstitial along interfaces of MoSi2 (C11b), in which the liner or cap changes"], "method": "Plane-wave PAW r²SCAN, at a cutoff of 510 eV, with no spin–orbit coupling, zero-point energy, tunnelling or entropy. The periodic cell has 135 sites and one defect, 9.0 Å from its images. Its size is fixed, as are the atoms at its second interface, 13.6 Å away through the MoSi2 and 9.6 Å on the other side. The perfect crystal's cell has 81 sites, and meshes that are about as dense. The perfect crystal's lowest form was also relaxed in r²SCAN in a cell of 432 sites. That changes its lowest energy by -0.67 eV in r²SCAN, -0.54 eV in PBEsol and -0.50 eV in RPBE, and the segregation energies count from there. The perfect crystal's barriers are still the smaller cell's. A learned potential proposed the defect's forms and the hops between them, some of several atoms at once, from 4.5 Å into the MoSi2, where heights are negative, to 1.0 Å beyond the interface. An optimiser of ours then relaxed on r²SCAN's forces the forms that might be lowest, and the forms and saddles of the lowest routes, aiming at 0.03 eV/Å, on 6 k-points and with a Gaussian smearing of 0.25 eV. Those runs had no spin. Hops in which atoms pass from site to site in a ring round the cell, or that take an antisite about half its width from the rest of the defect, were left out. Each relaxed hop was traced from end to end, in steps that move no atom by more than about 1 Å, so a short one may have no points but its ends and its top. No frequencies were calculated. Each energy is a single point on 35 k-points, with a search for lower electronic states, extrapolated from a smearing of 0.15 eV. There the program solves a few k-points and interpolates to the rest, and the search's trials take a coarser mesh. The other methods are such single points on r²SCAN's deciding structures, on 35 k-points, scaled to their own volume of MoSi2: PBEsol (480 eV, lengths × 0.9978) and RPBE (480 eV, lengths × 1.0101). Lengths, charges and moments are r²SCAN's. A route is a chain of hops that carries the defect on without end, at least partly along the named direction, and its migration barrier is its highest point over that defect's lowest form. Forms with Si on the other element's site, beside an extra atom of that, were sought too, and a barrier counts from one if it's lowest. Hops to them weren't sought systematically, though any that turned up count, and that atom wasn't followed away. The clean interface has the crystal's composition, and a strongly bound defect may mean that a real one doesn't. Each migration barrier counts from the lowest state in its own cell, so where the interface binds the mover it can have a higher one than the crystal and still carry more.", "known_errors": "In random cases without a gap, a second search, twice as hard and on another potential, changed the easiest direction's value by 0.03 eV on average (2% of the mean value), and by over 0.1 eV in 4 of 32, and the other direction's by 0.02 eV on average (1% of the mean value), and by over 0.1 eV in 3 of 32. In tests, mostly of metals' grain boundaries, a new search in a cell of about twice the area changed the easiest direction's value by 0.15 eV on average (8% of the mean value), and by over 0.1 eV in 7 of 12, and the other direction's by 0.13 eV on average (6% of the mean value), and by over 0.1 eV in 3 of 11. One ordered boundary or interface at 0 K isn't a real one, which is more disordered and has many routes. In MoSi2 and WSi2 a defect's energy can converge slowly with the cell's size. So a weak binding's sign may differ at a lower coverage. ", "lab_check": "This sort missed its lab check, of activation energies along wires' interfaces. Differences between liners or caps were off by 0.39 eV, or 128% of their measured size. Real liners and caps are often amorphous, and ours are crystals.", "clean_interface": {"method": "r²SCAN", "surface_cells_of_wire_and_partner": [4, 9], "angle_between_their_shortest_lattice_vectors_deg": 0.1, "wire_strain_percent": 0, "partner_principal_strains_percent": [0.9, 0.6], "wire_thickness_A": 13.6, "partner_thickness_A": 9.6, "wire_atoms_in_a_full_layer": 12, "wire_atoms_added_at_the_interface": 0, "wires_outer_layers": [{"atoms": 12, "spacing_from_the_partners_first_layer_A": 2.34}], "pairs_across_the_interface": {"Mo-N": {"shortest_A": 3.6}, "Mo-Ti": {"shortest_A": 2.52, "within_3.77_A": {"pairs_per_nm2": 24.0, "mean_A": 3.26}}, "Si-N": {"shortest_A": 3.49}, "Si-Ti": {"shortest_A": 2.47, "within_3.25_A": {"pairs_per_nm2": 19.8, "mean_A": 2.66}}}, "work_of_separation_J_m2": 4.33, "work_of_parting_one_layer_within_the_wire_J_m2": 3.93, "found_by": "learned potentials' searches over translations and the number of the wire's formula units, with the lowest forms relaxed in r²SCAN. The orientation and termination were chosen, and the interface was kept sharp."}, "doubts": ["Some of these results are doubtful; see the notes after them."], "in_the_perfect_crystal": [{"defect": "the Si interstitial", "searched": {"PET-MAD": {"starts": 91, "forms": 2, "paths": 93}, "r²SCAN": {"forms": 1, "paths": 1, "further_tops_looked_at": 4}}, "forms": [{"form": "A", "atoms_between_sites": ["Si"], "Si_atom_farthest_off_a_site": {"neighbours_A": {"Si": [2.18, 2.18, 2.18, 2.18], "Mo": [2.52, 2.53, 2.53, 2.53]}, "next_atom_beyond_those_A": 3.62, "Voronoi_volume_A3": 10.6, "from_the_nearest_Si_site_A": 1.73}, "host_atoms_well_off_their_sites": 1, "over_the_lowest_form_eV": {"r²SCAN": 0.0}}], "main_hops": [{"hop": 1, "between_forms": ["A", "A"], "atoms_that_move_A": [["Si", 1.35], ["Si", 1.35]], "Si_at_the_top": {"neighbours_A": {"Si": [2.23, 2.23, 2.25, 2.33], "Mo": [2.41, 2.41, 2.52]}, "next_atom_beyond_those_A": 3.04, "Voronoi_volume_A3": 11.7}, "top_over_its_two_ends_eV": {"r²SCAN": [0.42, 0.42]}, "top_over_the_lowest_form_eV": {"r²SCAN": 0.42}}], "lowest_route_in_any_direction": {"hops_in_a_repeat": 1, "repeat_A": 3.2, "highest_hop": 1, "migration_barrier_eV": {"r²SCAN": 0.42, "PBEsol": 0.41, "RPBE": 0.38}}}], "at_the_interface": [{"defect": "the Si interstitial", "searched": {"PET-MAD": {"starts": 289, "forms": 28, "paths": 665}, "r²SCAN": {"forms": 8, "paths": 9, "further_tops_looked_at": 22}}, "forms": [{"form": "A", "atoms_between_sites": ["Si", "Si"], "Si_atom_farthest_off_a_site": {"height_A": -1.96, "neighbours_A": {"Si": [2.28, 2.28, 2.28, 2.29], "Mo": [2.42, 2.5, 2.5]}, "next_atom_beyond_those_A": 2.97, "Voronoi_volume_A3": 12.0, "from_the_nearest_Si_site_A": 1.47, "Bader_charge_e": -0.22}, "host_atoms_well_off_their_sites": 2, "over_the_lowest_form_eV": {"r²SCAN": 0.0}}, {"form": "B", "atoms_between_sites": ["Si", "Si"], "Si_atom_farthest_off_a_site": {"height_A": -2.01, "neighbours_A": {"Si": [2.24, 2.27, 2.29, 2.3], "Mo": [2.42, 2.49, 2.57, 2.8]}, "next_atom_beyond_those_A": 3.38, "Voronoi_volume_A3": 12.0, "from_the_nearest_Si_site_A": 1.55, "Bader_charge_e": -0.33}, "host_atoms_well_off_their_sites": 2, "over_the_lowest_form_eV": {"r²SCAN": 0.07}}, {"form": "C", "atoms_between_sites": ["Mo", "Si", "Si", "Si", "Si", "Si"], "Si_atom_farthest_off_a_site": {"height_A": -1.17, "neighbours_A": {"Si": [2.42, 2.43, 2.45, 2.46, 2.68], "Mo": [2.55, 2.59], "Ti": [2.72, 2.98]}, "next_atom_beyond_those_A": 3.07, "Voronoi_volume_A3": 13.4, "from_the_nearest_Si_site_A": 1.29, "Bader_charge_e": -0.38}, "host_atoms_well_off_their_sites": 6, "over_the_lowest_form_eV": {"r²SCAN": 0.48}}, {"form": "D", "atoms_between_sites": ["Mo", "Si", "Si", "Si", "Si", "Si"], "Si_atom_farthest_off_a_site": {"height_A": -1.09, "neighbours_A": {"Si": [2.4, 2.4, 2.46, 2.5, 2.71], "Mo": [2.53, 2.64], "Ti": [2.69, 2.96]}, "next_atom_beyond_those_A": 3.02, "Voronoi_volume_A3": 13.4, "from_the_nearest_Si_site_A": 1.27}, "host_atoms_well_off_their_sites": 6, "over_the_lowest_form_eV": {"r²SCAN": 0.66}}, {"form": "E", "atoms_between_sites": ["Si", "Si", "Si", "Si", "Si"], "Si_atom_farthest_off_a_site": {"height_A": -1.9, "neighbours_A": {"Si": [2.26, 2.3, 2.32, 2.32], "Mo": [2.4, 2.42, 2.7, 2.78]}, "next_atom_beyond_those_A": 3.25, "Voronoi_volume_A3": 12.5, "from_the_nearest_Si_site_A": 1.44, "Bader_charge_e": -0.25}, "host_atoms_well_off_their_sites": 4, "over_the_lowest_form_eV": {"r²SCAN": 0.72}}, {"form": "F", "atoms_between_sites": ["Mo", "Si", "Si"], "Si_atom_farthest_off_a_site": {"height_A": -1.33, "neighbours_A": {"Si": [2.32, 2.37, 2.38, 2.77, 2.86], "Mo": [2.33, 2.84], "Ti": [2.62]}, "next_atom_beyond_those_A": 3.23, "Voronoi_volume_A3": 13.7, "from_the_nearest_Si_site_A": 2.01}, "host_atoms_well_off_their_sites": 3, "over_the_lowest_form_eV": {"r²SCAN": 0.75}}, {"form": "G", "atoms_between_sites": ["Si", "Si"], "Si_atom_farthest_off_a_site": {"height_A": -0.36, "neighbours_A": {"Si": [2.13, 2.21], "Mo": [2.3, 2.76], "Ti": [2.32, 2.44, 2.65]}, "next_atom_beyond_those_A": 3.1, "Voronoi_volume_A3": 12.5, "from_the_nearest_Si_site_A": 1.37}, "host_atoms_well_off_their_sites": 1, "over_the_lowest_form_eV": {"r²SCAN": 0.82}}], "main_hops": [{"hop": 1, "between_forms": ["A", "B"], "atoms_that_move_A": [["Si", 3.41], ["Si", 0.91], ["Si", 0.87]], "Si_at_the_top": {"height_A": -1.18, "neighbours_A": {"Si": [2.14, 2.31], "Mo": [2.29, 2.46, 2.63]}, "next_atom_beyond_those_A": 2.79, "Voronoi_volume_A3": 13.6}, "top_over_its_two_ends_eV": {"r²SCAN": [0.92, 0.85]}, "top_over_the_lowest_form_eV": {"r²SCAN": 0.92}}, {"hop": 2, "between_forms": ["B", "B"], "atoms_that_move_A": [["Si", 2.3], ["Si", 0.87], ["Si", 0.87]], "Si_at_the_top": {"height_A": -1.68, "neighbours_A": {"Si": [2.12, 2.25, 2.52, 2.52], "Mo": [2.39, 2.52]}, "next_atom_beyond_those_A": 2.82, "Voronoi_volume_A3": 12.6}, "top_over_its_two_ends_eV": {"r²SCAN": [0.87, 0.87]}, "top_over_the_lowest_form_eV": {"r²SCAN": 0.94}}, {"hop": 3, "between_forms": ["A", "E"], "atoms_that_move_A": [["Si", 1.48], ["Si", 1.33], ["Si", 0.98]], "Si_at_the_top": {"height_A": -1.12, "neighbours_A": {"Si": [2.22, 2.24], "Mo": [2.29]}, "next_atom_beyond_those_A": 2.54, "Voronoi_volume_A3": 13.4}, "top_over_its_two_ends_eV": {"r²SCAN": [0.97, 0.26]}, "top_over_the_lowest_form_eV": {"r²SCAN": 0.97}}, {"hop": 4, "between_forms": ["E", "B"], "atoms_that_move_A": [["Si", 3.01], ["Si", 1.8], ["Si", 1.28], ["Si", 1.05]], "Si_at_the_top": {"height_A": -0.99, "neighbours_A": {"Si": [2.2, 2.37, 2.63], "Ti": [2.36], "Mo": [2.37, 2.62, 2.62]}, "next_atom_beyond_those_A": 3.01, "Voronoi_volume_A3": 13.5}, "top_over_its_two_ends_eV": {"r²SCAN": [0.45, 1.1]}, "top_over_the_lowest_form_eV": {"r²SCAN": 1.17}}], "lowest_route_along_[-111]": {"highest_hop": 4, "migration_barrier_eV": {"r²SCAN": 1.17, "PBEsol": 1.15, "RPBE": 1.11}}, "lowest_route_along_the_normal_to_[-111]": {"highest_hop": 4, "migration_barrier_eV": {"r²SCAN": 1.17, "PBEsol": 1.15, "RPBE": 1.11}}}], "result": {"in the perfect crystal": {"migration_barrier_eV": {"r²SCAN": 0.42, "PBEsol": 0.41, "RPBE": 0.38}}, "along [-111]": {"migration_barrier_eV": {"r²SCAN": 1.17, "PBEsol": 1.15, "RPBE": 1.11}}, "along the normal to [-111]": {"migration_barrier_eV": {"r²SCAN": 1.17, "PBEsol": 1.15, "RPBE": 1.11}}, "segregation_energy_eV_negative_if_bound": {"r²SCAN": -1.71, "PBEsol": -1.8, "RPBE": -1.7}, "easiest_top_over_the_lowest_state_in_the_perfect_crystal_eV": {"r²SCAN": -0.54, "PBEsol": -0.66, "RPBE": -0.59}, "easiest_direction_less_the_perfect_crystal_eV": {"r²SCAN": 0.75, "PBEsol": 0.73, "RPBE": 0.73}, "agreement": "The methods agree on the sign. In r²SCAN, PBEsol and RPBE the migration barrier is higher along the interface. They span 0.02 eV, or 3% of the largest.", "with_the_segregation_energy_counted": {"about": "That difference plus the segregation energy is the change in the activation energy of the flux that this defect carries, while it's dilute and in equilibrium with the perfect crystal. A strongly bound one soon fills its sites, and then gains less. Another defect may carry more.", "easiest_direction_less_the_perfect_crystal_eV": {"r²SCAN": -0.96, "PBEsol": -1.07, "RPBE": -0.97}, "agreement": "The methods agree on the sign. In r²SCAN, PBEsol and RPBE that flux has a lower activation energy along the interface. They span 0.11 eV, or 10% of the largest."}, "log10_rates": {"about": "The common logarithm of (kT/h) exp(−E/kT), per second, with that migration barrier as E. The prefactor is assumed, and entropies and correlation are left out, so it may be off by a few powers of ten. It's for a defect that is already there.", "at_100_C": {"easiest direction": {"r²SCAN": -2.9, "PBEsol": -2.6, "RPBE": -2.1, "spread": 0.8}, "perfect crystal": {"r²SCAN": 7.2, "PBEsol": 7.4, "RPBE": 7.8, "spread": 0.6}}, "at_400_C": {"easiest direction": {"r²SCAN": 4.4, "PBEsol": 4.5, "RPBE": 4.8, "spread": 0.4}, "perfect crystal": {"r²SCAN": 10.0, "PBEsol": 10.1, "RPBE": 10.3, "spread": 0.3}}}}, "structures": {"of": "the Si interstitial, at the interface, relaxed in r²SCAN", "cell_A": [[9.0347, 0.0, 0.0], [4.4959, 7.8367, 0.0], [1.122, 0.6498, 23.1592]], "interface_at_z_A": 11.58, "symbols": "Mo Mo Mo Mo N N N N N N N N N Ti Ti Ti Ti Ti Ti Ti Ti Ti Si Si Si Si Si Si Si Si Mo Mo Mo Mo Mo Mo Mo Mo Mo Mo Mo Mo Mo Mo Mo Mo Mo Mo Mo Mo Ti Ti Ti Ti Ti Ti Ti Ti Ti N N N N N N N N N Ti Ti Ti Ti Ti Ti Ti Ti Ti N N N N N N N N N Ti Ti Ti Ti Ti Ti Ti Ti Ti Si Si Si Si Si Si Si Si Si Si Si Si Si Si Si Si Si Si Si Si Si Si Si Si Si Si Si Si Si Si Si Si Si Si Si Si Si Si Si Si Si", "lowest_form_A": [[6.08, 7.78, 22.3], [10.6, 7.78, 22.23], [3.84, 3.87, 22.32], [8.34, 3.87, 22.3], [10.6, 6.02, 18.74], [7.62, 0.83, 18.73], [9.1, 3.43, 18.81], [4.58, 6.04, 18.8], [1.58, 0.82, 18.81], [3.08, 3.43, 18.8], [7.6, 6.05, 18.8], [4.58, 0.82, 18.74], [6.09, 3.43, 18.8], [9.11, 5.2, 19.95], [10.59, 7.78, 19.71], [7.58, 2.53, 19.94], [12.1, 5.19, 19.9], [13.57, 7.78, 19.94], [10.6, 2.55, 20.03], [6.1, 5.18, 20.01], [7.62, 7.78, 19.95], [4.6, 2.54, 19.9], [3.79, 1.31, 22.15], [10.63, 2.57, 22.5], [8.43, 1.29, 22.16], [6.06, 2.59, 22.18], [6.07, 5.16, 22.48], [12.87, 6.44, 22.18], [10.64, 5.1, 22.15], [8.3, 6.46, 22.19], [6.1, 5.16, 1.36], [10.6, 5.16, 1.32], [3.84, 1.23, 1.32], [8.34, 1.23, 1.36], [7.22, 3.17, 3.59], [2.7, 3.18, 3.6], [9.47, 7.09, 3.58], [4.94, 7.09, 3.58], [8.35, 1.19, 5.83], [3.84, 1.21, 5.81], [10.6, 5.11, 5.84], [6.08, 5.11, 5.82], [4.94, 7.04, 8.07], [9.43, 7.06, 8.07], [2.7, 3.17, 8.08], [7.2, 3.12, 8.08], [6.01, 4.94, 10.38], [10.62, 5.13, 10.34], [3.83, 1.16, 10.31], [8.31, 1.21, 10.27], [4.65, 2.63, 12.75], [6.12, 5.25, 12.92], [7.62, 7.82, 12.9], [7.57, 2.61, 12.78], [9.11, 5.16, 12.87], [10.57, 7.8, 12.66], [10.66, 2.63, 12.71], [12.17, 5.19, 12.76], [13.58, 7.8, 12.89], [6.1, 1.72, 13.91], [7.6, 4.32, 13.96], [9.12, 6.92, 13.98], [9.12, 1.74, 13.93], [10.64, 4.34, 13.93], [12.08, 6.92, 13.93], [3.11, 1.74, 13.93], [4.6, 4.33, 13.94], [6.09, 6.97, 13.99], [4.62, 0.86, 15.1], [6.11, 3.46, 15.13], [7.6, 6.06, 15.17], [7.59, 0.84, 15.09], [9.1, 3.44, 15.14], [10.63, 6.07, 15.1], [1.58, 0.85, 15.17], [3.1, 3.45, 15.12], [4.58, 6.06, 15.15], [10.6, 7.8, 16.33], [7.62, 2.58, 16.36], [9.11, 5.17, 16.37], [13.62, 7.81, 16.36], [10.62, 2.58, 16.37], [12.12, 5.17, 16.36], [7.58, 7.82, 16.37], [4.59, 2.58, 16.36], [6.1, 5.18, 16.4], [9.08, 6.91, 17.56], [6.1, 1.71, 17.55], [7.59, 4.31, 17.64], [12.12, 6.92, 17.55], [9.11, 1.69, 17.6], [10.61, 4.3, 17.6], [6.08, 6.91, 17.64], [3.09, 1.7, 17.6], [4.6, 4.31, 17.62], [8.36, 6.47, 1.27], [6.08, 7.76, 1.32], [3.82, 6.46, 1.32], [10.59, 7.76, 1.27], [6.1, 2.54, 1.32], [3.81, 3.83, 1.38], [1.6, 2.56, 1.39], [8.35, 3.85, 1.32], [9.48, 4.5, 3.58], [7.21, 5.78, 3.58], [4.97, 4.49, 3.58], [11.71, 5.78, 3.58], [7.22, 0.56, 3.59], [4.96, 1.86, 3.56], [2.72, 0.57, 3.56], [9.46, 1.86, 3.59], [10.61, 2.53, 5.82], [8.33, 3.79, 5.84], [6.1, 2.51, 5.83], [3.82, 3.82, 5.83], [12.86, 6.42, 5.83], [10.56, 7.72, 5.84], [8.36, 6.43, 5.79], [6.05, 7.71, 5.8], [2.7, 0.7, 7.91], [9.43, 1.82, 8.07], [7.24, 0.53, 8.03], [4.97, 1.84, 8.11], [4.94, 4.43, 8.15], [11.72, 5.78, 8.12], [9.49, 4.46, 8.13], [7.25, 5.56, 7.94], [8.73, 6.56, 10.88], [6.9, 7.06, 9.62], [12.93, 6.5, 10.52], [10.68, 7.74, 10.12], [6.11, 2.41, 10.5], [3.75, 3.77, 10.5], [10.49, 2.69, 10.12], [8.33, 3.81, 10.54], [10.53, 0.67, 11.13]], "top_of_the_easiest_route_A": [[6.08, 7.78, 22.3], [10.6, 7.78, 22.23], [3.84, 3.87, 22.32], [8.34, 3.87, 22.3], [10.6, 6.02, 18.74], [7.62, 0.83, 18.73], [9.1, 3.43, 18.81], [4.58, 6.04, 18.8], [1.58, 0.82, 18.81], [3.08, 3.43, 18.8], [7.6, 6.05, 18.8], [4.58, 0.82, 18.74], [6.09, 3.43, 18.8], [9.11, 5.2, 19.95], [10.59, 7.78, 19.71], [7.58, 2.53, 19.94], [12.1, 5.19, 19.9], [13.57, 7.78, 19.94], [10.6, 2.55, 20.03], [6.1, 5.18, 20.01], [7.62, 7.78, 19.95], [4.6, 2.54, 19.9], [3.79, 1.31, 22.15], [10.63, 2.57, 22.5], [8.43, 1.29, 22.16], [6.06, 2.59, 22.18], [6.07, 5.16, 22.48], [12.87, 6.44, 22.18], [10.64, 5.1, 22.15], [8.3, 6.46, 22.19], [6.11, 5.15, 1.37], [10.61, 5.14, 1.32], [3.85, 1.21, 1.33], [8.35, 1.21, 1.37], [7.23, 3.14, 3.6], [2.72, 3.15, 3.6], [9.48, 7.06, 3.58], [4.97, 7.07, 3.59], [8.38, 1.16, 5.81], [3.86, 1.15, 5.85], [10.61, 5.07, 5.8], [6.11, 5.07, 5.85], [4.98, 6.98, 8.07], [9.51, 7.02, 8.13], [2.72, 3.05, 8.08], [7.26, 3.1, 8.1], [6.19, 4.89, 10.33], [10.64, 5.05, 10.31], [3.78, 1.17, 10.34], [8.38, 1.09, 10.33], [4.62, 2.63, 12.76], [6.04, 5.3, 12.87], [7.61, 7.82, 12.81], [7.57, 2.64, 12.78], [9.07, 5.2, 12.74], [10.64, 7.88, 12.88], [10.62, 2.62, 12.64], [12.09, 5.17, 12.88], [13.62, 7.85, 12.89], [6.1, 1.77, 13.95], [7.58, 4.36, 13.92], [9.1, 6.95, 13.92], [9.12, 1.77, 13.92], [10.57, 4.33, 13.92], [12.12, 6.95, 13.97], [3.09, 1.74, 13.9], [4.58, 4.34, 13.95], [6.09, 6.99, 13.99], [4.6, 0.87, 15.1], [6.08, 3.47, 15.13], [7.61, 6.09, 15.14], [7.6, 0.87, 15.13], [9.1, 3.46, 15.11], [10.59, 6.08, 15.12], [1.59, 0.87, 15.12], [3.08, 3.45, 15.12], [4.58, 6.08, 15.18], [10.59, 7.81, 16.34], [7.61, 2.6, 16.36], [9.09, 5.18, 16.36], [13.62, 7.83, 16.37], [10.61, 2.59, 16.36], [12.11, 5.17, 16.36], [7.58, 7.82, 16.36], [4.58, 2.59, 16.36], [6.09, 5.2, 16.39], [9.08, 6.91, 17.56], [6.1, 1.72, 17.56], [7.59, 4.31, 17.64], [12.12, 6.92, 17.56], [9.11, 1.7, 17.6], [10.61, 4.31, 17.59], [6.08, 6.92, 17.64], [3.08, 1.7, 17.59], [4.59, 4.32, 17.63], [8.36, 6.45, 1.27], [6.09, 7.75, 1.32], [3.84, 6.45, 1.32], [10.6, 7.74, 1.27], [6.1, 2.53, 1.32], [3.82, 3.82, 1.39], [1.62, 2.54, 1.39], [8.35, 3.83, 1.32], [9.49, 4.46, 3.55], [7.22, 5.76, 3.6], [5.0, 4.46, 3.59], [11.73, 5.75, 3.56], [7.24, 0.54, 3.58], [4.97, 1.82, 3.58], [2.75, 0.54, 3.58], [9.48, 1.83, 3.58], [10.64, 2.46, 5.83], [8.35, 3.77, 5.84], [6.12, 2.49, 5.84], [3.86, 3.74, 5.81], [12.92, 6.4, 5.79], [10.58, 7.66, 5.8], [8.37, 6.38, 5.85], [6.09, 7.68, 5.84], [2.74, 0.44, 8.12], [9.48, 1.75, 8.06], [7.18, 0.71, 7.89], [4.94, 1.8, 8.15], [5.03, 4.36, 8.17], [11.83, 5.42, 7.82], [9.49, 4.4, 8.14], [7.23, 5.7, 8.13], [6.1, 7.77, 10.63], [13.33, 6.24, 11.0], [11.9, 6.92, 9.4], [6.15, 2.36, 10.49], [3.75, 3.72, 10.54], [10.59, 2.42, 10.16], [8.46, 3.67, 10.53], [8.22, 6.3, 10.45], [10.18, 7.61, 10.59]]}, "notes_on_the_results": {"doubts": ["For the Si interstitial, at the interface: its highest hop along [-111] moves 4 atoms at once, by 7.1 Å in all, in a cell only 9.0 Å wide, so its barrier may depend on that width.", "For the Si interstitial, at the interface: its highest hop along the normal to [-111] moves 4 atoms at once, by 7.1 Å in all, in a cell only 9.0 Å wide, so its barrier may depend on that width."]}, "run_times": ["search for forms and paths on the learned potential PET-MAD, 2 runs (136 atoms): 2,475 to 4,359 s each on 16 vCPUs (AMD EPYC).", "r²SCAN relaxations of forms, paths and saddles in the DFT code, 30 runs (82 to 136 atoms): 202 to 6,376 s each on 8 vCPUs (AMD EPYC, Intel Xeon).", "search for forms and paths on the learned potential PET-MAD, 15 runs (82 to 136 atoms): 3 to 1,384 s each on 8 vCPUs (AMD EPYC, Intel Xeon).", "r²SCAN single point, with a search for lower electronic states, in the DFT code, 8 runs (135 to 136 atoms): 31 to 41 s each on one H200.", "r²SCAN single point, with a search for lower electronic states, in the DFT code, 6 runs (136 to 433 atoms): 35 to 69 s each on one H100.", "PBEsol stresses of the perfect crystal, for its lattice, in the DFT code (3 atoms): 20 s on 16 vCPUs (AMD EPYC).", "PBEsol single point, with a search for lower electronic states, in the DFT code, 2 runs (135 to 136 atoms): 19 to 20 s each on one H200.", "PBEsol single point, with a search for lower electronic states, in the DFT code, 3 runs (136 to 433 atoms): 20 to 35 s each on one H100.", "RPBE stresses of the perfect crystal, for its lattice, in the DFT code (3 atoms): 19 s on 16 vCPUs (AMD EPYC).", "RPBE single point, with a search for lower electronic states, in the DFT code, 2 runs (135 to 136 atoms): 20 to 23 s each on one H200.", "RPBE single point, with a search for lower electronic states, in the DFT code, 3 runs (136 to 433 atoms): 19 to 32 s each on one H100.", "r²SCAN single point, with a search for lower electronic states, in the DFT code, 5 runs (81 to 82 atoms): 231 to 434 s each on 8 vCPUs (AMD EPYC, Intel Xeon).", "PBEsol single point, with a search for lower electronic states, in the DFT code, 5 runs (81 to 82 atoms): 78 to 184 s each on 8 vCPUs (AMD EPYC, Intel Xeon).", "RPBE single point, with a search for lower electronic states, in the DFT code, 5 runs (81 to 82 atoms): 99 to 190 s each on 8 vCPUs (AMD EPYC).", "r²SCAN relaxation (82 atoms): 74 s on 8 vCPUs (AMD EPYC).", "rev-vdW-DF2 stresses of the perfect crystal, for its lattice, in the DFT code (3 atoms): 36 s on 16 vCPUs (Intel Xeon).", "rev-vdW-DF2 single point, with a search for lower electronic states, in the DFT code, 2 runs (81 to 82 atoms): 112 to 113 s each on 8 vCPUs (AMD EPYC).", "r²SCAN relaxation (433 atoms): 16 s on one H100.", "rev-vdW-DF2 single point, with a search for lower electronic states, in the DFT code, 2 runs (432 to 433 atoms): 23 to 34 s each on one H100."]}